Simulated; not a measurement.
{"series": "Ordered monolayers: R = butyl; bare Nb(110); 3.72 molecules per nm²", "what_changes": "the head", "about": "These values are gathered from the members' own records, and the series may have further members that aren't given here. A pair of members is compared in the methods that have both. The methods disagree on it if two put it in opposite orders, each by more than any stated margin, and it's otherwise too close to tell if one is within that margin. Signs are counted likewise. A percentage is null where the mean size is within the margin. Agreement between methods doesn't show that they're right.", "quantities": [{"quantity": "the energy of the equation, per molecule, in eV", "methods_and_checks": ["Plane-wave PAW DFT in VASP 6.6.1, at 0 K with no vibrations. rev-vdW-DF2 relaxed the structures, and r²SCAN+rVV10, optB88-vdW and BEEF-vdW are single points on those. These calculations missed our marks against measured monolayers, as their changes of work function are off by 69 to 87%, mostly too negative, and their energies are unchecked. A second, harder search of 55 random layers found a packing over 0.1 eV lower for 3 of them, by up to 0.3 eV (16%). It moved their changes of work function, which depend strongly on the packing, by about 0.14 eV (12%) on average, and by up to 1.6 eV."], "members": [{"member": "R–COOH → RCOO* + ½ H₂", "note": "A carboxylate has bent over, and binds through its carbon too, with two single C–O bonds. Its dipole is unlike the upright form's.", "rev-vdW-DF2": -3.49, "r²SCAN+rVV10": -3.78, "optB88-vdW": -3.64, "BEEF-vdW": -2.9}, {"member": "R–NH₂ → RNH₂*", "rev-vdW-DF2": -1.22, "r²SCAN+rVV10": -1.31, "optB88-vdW": -1.36, "BEEF-vdW": -0.88}, {"member": "R–PO(OH)₂ → RPO₃H* + ½ H₂", "rev-vdW-DF2": -3.35, "r²SCAN+rVV10": -3.59, "optB88-vdW": -3.6, "BEEF-vdW": -2.9}, {"member": "R–SH → RS* + ½ H₂", "rev-vdW-DF2": -3.02, "r²SCAN+rVV10": -3.25, "optB88-vdW": -3.06, "BEEF-vdW": -2.69}], "agreement": {"margin": 0.1, "all methods": {"on_each_member's_sign": {"agree": 4, "disagree": 0}, "on_each_pair's_order": {"agree": 5, "disagree": 0, "too_close_to_tell": 1}}, "r²SCAN+rVV10 against rev-vdW-DF2": {"on_each_member's_sign": {"agree": 4, "disagree": 0}, "on_each_pair's_order": {"agree": 6, "disagree": 0}, "mean_difference": -0.212, "mean_absolute_difference_as_percent_of_the_mean_size": 7.7, "mean_absolute_difference_in_changes_between_members_as_percent_of_their_mean_size": 8.5}, "optB88-vdW against rev-vdW-DF2": {"on_each_member's_sign": {"agree": 4, "disagree": 0}, "on_each_pair's_order": {"agree": 5, "disagree": 0, "too_close_to_tell": 1}, "mean_difference": -0.145, "mean_absolute_difference_as_percent_of_the_mean_size": 5.2, "mean_absolute_difference_in_changes_between_members_as_percent_of_their_mean_size": 9.0}, "BEEF-vdW against rev-vdW-DF2": {"on_each_member's_sign": {"agree": 4, "disagree": 0}, "on_each_pair's_order": {"agree": 5, "disagree": 0, "too_close_to_tell": 1}, "mean_difference": 0.428, "mean_absolute_difference_as_percent_of_the_mean_size": 15.4, "mean_absolute_difference_in_changes_between_members_as_percent_of_their_mean_size": 12.5}}}, {"quantity": "the change of work function, in eV", "methods_and_checks": ["Plane-wave PAW DFT in VASP 6.6.1, at 0 K with no vibrations. rev-vdW-DF2 relaxed the structures, and r²SCAN+rVV10, optB88-vdW and BEEF-vdW are single points on those. These calculations missed our marks against measured monolayers, as their changes of work function are off by 69 to 87%, mostly too negative, and their energies are unchecked. A second, harder search of 55 random layers found a packing over 0.1 eV lower for 3 of them, by up to 0.3 eV (16%). It moved their changes of work function, which depend strongly on the packing, by about 0.14 eV (12%) on average, and by up to 1.6 eV."], "members": [{"member": "R–COOH → RCOO* + ½ H₂", "note": "A carboxylate has bent over, and binds through its carbon too, with two single C–O bonds. Its dipole is unlike the upright form's.", "rev-vdW-DF2": -1.03, "r²SCAN+rVV10": -1.18, "optB88-vdW": -0.98, "BEEF-vdW": -0.9}, {"member": "R–NH₂ → RNH₂*", "rev-vdW-DF2": -2.34, "r²SCAN+rVV10": -2.5, "optB88-vdW": -2.35, "BEEF-vdW": -2.3}, {"member": "R–PO(OH)₂ → RPO₃H* + ½ H₂", "rev-vdW-DF2": -2.06, "r²SCAN+rVV10": -2.23, "optB88-vdW": -2.04, "BEEF-vdW": -1.97}, {"member": "R–SH → RS* + ½ H₂", "rev-vdW-DF2": -1.91, "r²SCAN+rVV10": -2.04, "optB88-vdW": -1.88, "BEEF-vdW": -1.79}], "agreement": {"margin": 0.3, "all methods": {"on_each_member's_sign": {"agree": 4, "disagree": 0}, "on_each_pair's_order": {"agree": 4, "disagree": 0, "too_close_to_tell": 2}}, "r²SCAN+rVV10 against rev-vdW-DF2": {"on_each_member's_sign": {"agree": 4, "disagree": 0}, "on_each_pair's_order": {"agree": 4, "disagree": 0, "too_close_to_tell": 2}, "mean_difference": -0.153, "mean_absolute_difference_as_percent_of_the_mean_size": 8.3, "mean_absolute_difference_in_changes_between_members_as_percent_of_their_mean_size": 3.2}, "optB88-vdW against rev-vdW-DF2": {"on_each_member's_sign": {"agree": 4, "disagree": 0}, "on_each_pair's_order": {"agree": 4, "disagree": 0, "too_close_to_tell": 2}, "mean_difference": 0.0225, "mean_absolute_difference_as_percent_of_the_mean_size": 1.5, "mean_absolute_difference_in_changes_between_members_as_percent_of_their_mean_size": 4.7}, "BEEF-vdW against rev-vdW-DF2": {"on_each_member's_sign": {"agree": 4, "disagree": 0}, "on_each_pair's_order": {"agree": 4, "disagree": 0, "too_close_to_tell": 2}, "mean_difference": 0.095, "mean_absolute_difference_as_percent_of_the_mean_size": 5.2, "mean_absolute_difference_in_changes_between_members_as_percent_of_their_mean_size": 7.4}}}]}